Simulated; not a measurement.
{"series": "The Σ37 (610)[001] symmetric tilt boundary in diamond crystals", "what_changes": "the crystal", "about": "These values are gathered from the members' own records, and the series may have further members that aren't given here. A pair of members is compared in the methods that have both. The methods disagree on it if two put it in opposite orders, each by more than any stated margin, and it's otherwise too close to tell if one is within that margin. Signs are counted likewise. A percentage is null where the mean size is within the margin. Agreement between methods doesn't show that they're right.", "quantities": [{"quantity": "the boundary's energy, in J/m²", "methods_and_checks": ["DFT at 0 K in the DFT code, on the lowest form that a search with potentials found, but for any that was set aside. r²SCAN relaxed it, and HSE06 and PBEsol are single points, scaled to their own bulk volumes. The parted faces keep the boundary's repeat, with no larger reconstruction, and may keep part of the boundary. A larger repeat or a further search may find a weaker cut. Our energies of semiconductors' boundaries have no lab check, as we found no usable measurement in Si or Ge."], "members": [{"member": "Ge", "note": "The grains are distorted even in their middles (an atom's neighbours lie up to 0.14 Å from their places), so the two boundaries interact. ", "r²SCAN": 0.606, "HSE06": 0.61, "PBEsol": 0.509}, {"member": "Si", "r²SCAN": 0.746, "HSE06": 0.737, "PBEsol": 0.628}], "agreement": {"margin": 0.02, "all methods": {"on_each_member's_sign": {"agree": 2, "disagree": 0}, "on_each_pair's_order": {"agree": 1, "disagree": 0}}, "HSE06 against r²SCAN": {"on_each_member's_sign": {"agree": 2, "disagree": 0}, "on_each_pair's_order": {"agree": 1, "disagree": 0}, "mean_difference": -0.0025, "mean_absolute_difference_as_percent_of_the_mean_size": 1.0, "mean_absolute_difference_in_changes_between_members_as_percent_of_their_mean_size": 9.3}, "PBEsol against r²SCAN": {"on_each_member's_sign": {"agree": 2, "disagree": 0}, "on_each_pair's_order": {"agree": 1, "disagree": 0}, "mean_difference": -0.107, "mean_absolute_difference_as_percent_of_the_mean_size": 15.9, "mean_absolute_difference_in_changes_between_members_as_percent_of_their_mean_size": 15.0}}}, {"quantity": "the work of separation, in J/m²", "methods_and_checks": ["DFT at 0 K in the DFT code, on the lowest form that a search with potentials found, but for any that was set aside. r²SCAN relaxed it, and HSE06 and PBEsol are single points, scaled to their own bulk volumes. The parted faces keep the boundary's repeat, with no larger reconstruction, and may keep part of the boundary. A larger repeat or a further search may find a weaker cut. Our energies of semiconductors' boundaries have no lab check, as we found no usable measurement in Si or Ge."], "members": [{"member": "Ge", "note": "The grains are distorted even in their middles (an atom's neighbours lie up to 0.14 Å from their places), so the two boundaries interact. ", "r²SCAN": 1.76, "HSE06": 1.72, "PBEsol": 1.61}, {"member": "Si", "r²SCAN": 2.38, "HSE06": 2.39, "PBEsol": 2.3}], "agreement": {"margin": 0.04, "all methods": {"on_each_member's_sign": {"agree": 2, "disagree": 0}, "on_each_pair's_order": {"agree": 1, "disagree": 0}}, "HSE06 against r²SCAN": {"on_each_member's_sign": {"agree": 2, "disagree": 0}, "on_each_pair's_order": {"agree": 1, "disagree": 0}, "mean_difference": -0.015, "mean_absolute_difference_as_percent_of_the_mean_size": 1.2, "mean_absolute_difference_in_changes_between_members_as_percent_of_their_mean_size": 8.1}, "PBEsol against r²SCAN": {"on_each_member's_sign": {"agree": 2, "disagree": 0}, "on_each_pair's_order": {"agree": 1, "disagree": 0}, "mean_difference": -0.115, "mean_absolute_difference_as_percent_of_the_mean_size": 5.6, "mean_absolute_difference_in_changes_between_members_as_percent_of_their_mean_size": 11.3}}}, {"quantity": "the excess volume, in Å³/Å²", "methods_and_checks": ["DFT at 0 K in the DFT code, on the lowest form that a search with potentials found, but for any that was set aside. r²SCAN relaxed it, and HSE06 and PBEsol are single points, scaled to their own bulk volumes. The parted faces keep the boundary's repeat, with no larger reconstruction, and may keep part of the boundary. A larger repeat or a further search may find a weaker cut. Our energies of semiconductors' boundaries have no lab check, as we found no usable measurement in Si or Ge."], "members": [{"member": "Ge", "note": "The grains are distorted even in their middles (an atom's neighbours lie up to 0.14 Å from their places), so the two boundaries interact. ", "r²SCAN": 0.2}, {"member": "Si", "r²SCAN": 0.26}]}]}